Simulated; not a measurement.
{"material": "P-3c1 Mg₄Nb₂O₉(0001) on P6₃/mmc LiNbO₂(0001)", "family": "junctions of semiconductors and insulators", "design": {"substrate": "LiNbO2", "film": "Mg4Nb2O9", "fit": 1}, "method": "One abrupt interface between two stoichiometric slabs in vacuum, at 0 K, with the film strained to the substrate. Indices are on the axes of each space group's standard setting. Each crystal was relaxed beforehand in r²SCAN+rVV10 in VASP. The learned potential PET-MAD ranked its faces and endings, and with D3 chose the arrangement, and but for magnetic metals and some other magnets set the film's thinning and inner displacements and each slab's far face, which DFT holds as they are. r²SCAN+rVV10 in our DFT code (PAW, 480 eV, dipole correction) relaxed up to 6 Å on each side of the interface, and the same atoms of each slab alone, for up to three pairs of endings. The values are those of the pair with the highest work of separation less the cost of its two cuts, which is the potential's less what the bare slabs gain in DFT. Band edges are those of the unstrained bulk crystals in HSE06, plus any spin–orbit shift from r²SCAN in VASP, lined up by the atoms' potentials in each slab's middle, and followed to the interface along any field there.", "check_against_measurements": {"summary": "The valence offsets were compared with published measurements on 103 pairs, whatever face was measured, and the conduction offsets on 40, many of them derived from measured gaps. They were 0.91 and 0.93 eV off (root mean square). Half of the valence offsets were within 0.38 eV, but 19 missed by over 1 eV, and the worst by 3.9 eV. Sorted afterwards, those with a face that is said to be made neutral by a partly filled plane, or with a warning of a field, did no better than predicting no change, and those with a gap of over 6 eV were about 1.2 eV off. The work and the dipole are unchecked. About a fifth of the library was added after this comparison: most of its magnets, ordered alloys and semimetals, every crystal of over 24 atoms, and those with Pr, Nd or a noble gas.", "properties": {"valence offset": {"bar": "missed, with a mean error in a change of 0.92 eV, against a bar of 0.35 and 1.76 for predicting no change", "least_change_taken_as_resolved": "0.95 eV"}, "conduction offset": {"bar": "missed, with a mean error in a change of 0.70 eV, against a bar of 0.35 and 1.42 for predicting no change", "least_change_taken_as_resolved": "0.95 eV"}}}, "warnings": ["Only those faces of Mg₄Nb₂O₉ that have small cells were tried, so it may have one of lower energy.", "Nothing tests how far the two crystals would react in time, or whether this interface could be grown. Other faces, endings or oxygen contents can give very different values."], "caution": "Some of these results are doubtful; see the notes after them.", "substrate": {"formula": "LiNbO2", "space_group": "P6_3/mmc", "lattice_lengths_A": [2.896, 2.896, 10.366], "face": "(0001)", "cells_in_the_ending": 2, "outer_planes_before_relaxing": "Li, O₂ at 1.3 Å, Nb₂ at 2.6 Å", "on_the_relaxed_bare_face": "each element's outermost atom lies at a depth of 0.0 Å for Li, 0.9 Å for O and 2.2 Å for Nb", "hse06_gap_eV": 2.36, "r2scan_rvv10_gap_without_spin_orbit_coupling_eV": 1.85, "spin_orbit_coupling_included": true, "bare_ionisation_energy_eV": 1.78, "bare_electron_affinity_eV": -0.58}, "film": {"formula": "Mg4Nb2O9", "space_group": "P-3c1", "lattice_lengths_A": [5.138, 5.138, 13.939], "face": "(0001)", "cells_in_the_ending": 1, "outer_planes_before_relaxing": "Mg, O₃ at 0.9 Å, Nb at 1.7 Å, Mg at 2.4 Å", "on_the_relaxed_bare_face": "each element's outermost atom lies at a depth of 0.0 Å for Mg, 0.4 Å for O and 1.3 Å for Nb", "note": "The lattice lengths are the unstrained crystal's, and the bare levels the strained film's.", "hse06_gap_eV": 5.25, "r2scan_rvv10_gap_without_spin_orbit_coupling_eV": 4.14, "spin_orbit_coupling_included": true, "bare_ionisation_energy_eV": 5.87, "bare_electron_affinity_eV": 0.63}, "fit": "2 cells of Mg₄Nb₂O₉(0001) on 6 of LiNbO₂(0001), with [11-20] along [01-10], in 43.6 Å² and 186 atoms; the film is strained by −2.4% and −2.4% in the plane and +1.7% along its normal", "values": {"valence_offset_eV": -3.02, "conduction_offset_eV": -0.13, "work_of_separation_J_per_m2": 2.56, "shortest_distance_across_A": 1.97, "interface_dipole_eV": 1.07, "alignment": "between types I and II, as the two conduction edges are nearly level"}, "standard_errors": {}, "definitions": {"valence_offset_eV": "The film's valence edge less the substrate's.", "conduction_offset_eV": "The film's conduction edge less the substrate's.", "work_of_separation_J_per_m2": "The energy to part the interface into two relaxed slabs, with the film still strained.", "shortest_distance_across_A": "The shortest distance between an atom of the substrate and one of the film.", "interface_dipole_eV": "How far joining raises the film's levels against the substrate's, from where a common vacuum level puts them."}, "search": ["the learned potential PET-MAD, with D3's dispersion, relaxed 32 placings, and has a work of separation of 2.76 J/m² for this one", "LiNbO₂(0001) is made neutral by a partly filled outer plane, and ends, before relaxing and in 2 cells of its face, in Li, O₂ at 1.3 Å, Nb₂ at 2.6 Å", "Mg₄Nb₂O₉ ends, before relaxing and in one cell of its face, in Mg, O₃ at 0.9 Å, Nb at 1.7 Å, Mg at 2.4 Å"], "other_endings": [], "bonding": "shortest distance across 1.97 Å (O–Li, the film's atom first); contacts within 1.17 times their covalent radii and 0.7 Å of both atoms' shortest: O–Li 20.7 per nm² at 1.97–2.21 Å, Mg–O 13.8 per nm² at 2.21–2.29 Å, Nb–Li 2.3 per nm² at 2.49 Å, Mg–Li 4.6 per nm² at 2.65–2.66 Å", "structure": {"cell_A": [[-4.344, -2.508, 0.0], [4.344, -7.524, 0.0], [0.0, 0.0, 56.0]], "symbols": "Li O O Nb Nb O O Li Li O O Nb Nb O O Li Li O O Nb Nb O O Li Li O O Nb Nb O O Li Li O O Nb Nb O O Li Li O O Nb Nb O O Li Li O O Nb Nb O O Li Li O O Nb Nb O O Li Li O O Nb Nb O O Li Li O O Nb Nb O O Li Li O O Nb Nb O O Li Li O O Nb Nb O O Li Mg O O O Nb Mg O O O Mg Nb O O O Mg Mg O O O Nb Mg O O O Mg Nb O O O Mg Mg O O O Nb Mg O O O Mg Nb O O O Mg Mg O O O Nb Mg O O O Mg Nb O O O Mg Mg O O O Nb Mg O O O Mg Nb O O O Mg Mg O O O Nb Mg O O O Mg Nb O O O Mg", "substrate_atoms": 96, "positions_from_the_learned_potential_A": [[-1.4, -7.5, 7.55], [1.48, -4.16, 8.39], [-0.02, -6.7, 8.46], [-0.01, -3.35, 9.71], [-1.44, -5.85, 9.78], [1.44, -4.19, 11.05], [0.02, -6.68, 11.09], [2.9, -5.02, 12.33], [0.01, -5.01, 12.32], [0.0, -3.34, 13.59], [-1.45, -5.85, 13.59], [1.45, -4.18, 14.91], [0.0, -6.69, 14.91], [0.0, -3.34, 16.24], [-1.45, -5.85, 16.24], [-1.45, -7.52, 17.51], [0.0, -5.02, 17.51], [1.45, -4.18, 18.77], [0.0, -6.69, 18.77], [0.0, -3.34, 20.1], [-1.45, -5.85, 20.1], [1.45, -4.18, 21.42], [0.0, -6.69, 21.42], [2.9, -5.03, 22.68], [-0.0, -5.01, 22.67], [-0.0, -3.33, 23.93], [-1.45, -5.85, 23.91], [1.45, -4.18, 25.23], [-0.01, -6.69, 25.23], [0.03, -3.34, 26.58], [-1.47, -5.83, 26.56], [-0.0, -5.02, 27.58], [-2.85, -4.99, 7.55], [0.03, -1.66, 8.39], [-1.47, -4.19, 8.46], [-1.46, -0.84, 9.71], [-2.88, -3.34, 9.78], [-0.01, -1.68, 11.05], [-1.43, -4.17, 11.09], [1.45, -2.51, 12.33], [-1.44, -2.5, 12.32], [-1.45, -0.84, 13.59], [-2.9, -3.34, 13.59], [0.0, -1.67, 14.91], [-1.45, -4.18, 14.91], [-1.45, -0.84, 16.24], [-2.9, -3.34, 16.24], [1.45, -2.51, 17.51], [-1.45, -2.51, 17.51], [0.0, -1.67, 18.77], [-1.45, -4.18, 18.77], [-1.45, -0.84, 20.1], [-2.9, -3.34, 20.1], [0.0, -1.67, 21.42], [-1.45, -4.18, 21.42], [1.44, -2.5, 22.68], [-1.45, -2.5, 22.69], [2.89, -8.36, 23.96], [-2.91, -3.34, 23.94], [-0.01, -1.66, 25.28], [-1.45, -4.18, 25.23], [2.84, -8.36, 26.58], [-2.87, -3.4, 26.57], [-1.48, -2.47, 27.92], [-4.3, -2.49, 7.55], [2.93, -6.67, 8.39], [-2.92, -1.68, 8.46], [1.44, -5.86, 9.71], [0.01, -8.36, 9.78], [2.88, -6.7, 11.05], [-2.88, -1.66, 11.09], [0.0, -0.01, 12.33], [1.46, -7.52, 12.32], [1.45, -5.85, 13.59], [0.0, -8.36, 13.59], [2.9, -6.69, 14.91], [1.45, -9.2, 14.91], [1.45, -5.85, 16.24], [0.0, -8.36, 16.24], [0.0, 0.0, 17.51], [1.45, -7.52, 17.51], [2.9, -6.69, 18.77], [1.45, -9.2, 18.77], [1.45, -5.85, 20.1], [0.0, -8.36, 20.1], [2.9, -6.69, 21.42], [1.45, -9.2, 21.42], [4.34, -7.52, 22.69], [1.46, -7.53, 22.69], [1.46, -5.86, 23.93], [-0.01, -8.37, 23.94], [2.9, -6.69, 25.28], [1.43, -9.21, 25.28], [1.44, -5.87, 26.57], [0.01, -8.3, 26.57], [-1.42, -7.55, 27.91], [-1.45, -7.51, 48.45], [2.84, -6.81, 48.0], [1.35, -9.08, 48.01], [0.14, -6.66, 48.0], [-0.0, -10.02, 47.15], [1.45, -7.51, 46.6], [1.28, -5.75, 45.65], [-0.0, -8.54, 45.65], [3.06, -8.25, 45.65], [-1.45, -7.51, 44.76], [4.34, -7.52, 44.13], [-0.12, -6.7, 43.3], [1.52, -4.26, 43.3], [2.94, -6.57, 43.3], [1.44, -7.52, 42.31], [-1.45, -7.52, 41.89], [0.12, -8.33, 40.9], [2.81, -8.26, 40.9], [1.4, -5.96, 40.91], [4.34, -7.52, 40.07], [1.44, -7.52, 39.41], [3.06, -6.78, 38.56], [-0.0, -6.48, 38.56], [1.26, -9.29, 38.56], [2.89, -5.01, 37.71], [4.34, -7.52, 37.04], [1.52, -5.74, 36.21], [-1.41, -5.96, 36.21], [-0.13, -8.33, 36.21], [1.44, -7.51, 35.23], [2.89, -5.01, 34.81], [2.82, -6.77, 33.82], [1.4, -9.07, 33.82], [0.11, -6.7, 33.82], [-0.01, -10.02, 32.98], [1.45, -7.53, 32.33], [1.28, -5.73, 31.49], [-0.01, -8.54, 31.46], [3.07, -8.25, 31.47], [2.9, -5.02, 30.55], [4.33, -7.52, 29.94], [-0.1, -6.62, 29.04], [1.43, -4.27, 29.04], [2.92, -6.58, 29.12], [1.46, -7.55, 28.16], [-1.45, -2.5, 48.45], [-1.5, -4.3, 48.0], [1.35, -4.06, 48.01], [0.14, -1.64, 48.0], [-0.0, -5.0, 47.15], [-2.9, -5.0, 46.6], [-3.06, -3.24, 45.65], [-0.0, -3.52, 45.65], [-1.29, -5.75, 45.65], [-1.45, -2.5, 44.76], [-0.01, -5.01, 44.13], [-0.12, -1.68, 43.3], [-2.83, -1.75, 43.3], [-1.41, -4.06, 43.3], [1.44, -2.5, 42.31], [-1.45, -2.5, 41.89], [0.12, -3.32, 40.9], [-1.53, -5.75, 40.9], [-2.95, -3.45, 40.91], [-0.01, -5.01, 40.07], [1.44, -2.5, 39.41], [-1.28, -4.27, 38.56], [-0.0, -1.46, 38.56], [1.26, -4.28, 38.56], [-1.45, -2.5, 37.71], [-0.01, -5.01, 37.04], [-2.83, -3.24, 36.21], [-1.41, -0.94, 36.21], [-0.13, -3.32, 36.21], [1.44, -2.5, 35.23], [-1.45, -2.5, 34.81], [-1.53, -4.27, 33.82], [1.4, -4.06, 33.82], [0.11, -1.68, 33.82], [-0.0, -5.01, 33.03], [1.43, -2.49, 32.33], [-3.07, -3.23, 31.46], [-0.03, -3.53, 31.49], [-1.29, -5.77, 31.48], [-1.47, -2.48, 30.57], [-0.01, -5.0, 30.06], [-0.12, -1.68, 29.12], [-2.84, -1.75, 29.12], [-1.36, -4.13, 29.05], [1.42, -2.46, 28.16]], "relaxed_positions_A": [[-1.4, -7.5, 7.55], [1.48, -4.16, 8.39], [-0.02, -6.7, 8.46], [-0.01, -3.35, 9.71], [-1.44, -5.85, 9.78], [1.44, -4.19, 11.05], [0.02, -6.68, 11.09], [2.9, -5.02, 12.33], [0.01, -5.01, 12.32], [0.0, -3.34, 13.59], [-1.45, -5.85, 13.59], [1.45, -4.18, 14.91], [0.0, -6.69, 14.91], [0.0, -3.34, 16.24], [-1.45, -5.85, 16.24], [-1.45, -7.52, 17.51], [0.0, -5.02, 17.51], [1.45, -4.18, 18.77], [0.0, -6.69, 18.77], [0.0, -3.34, 20.1], [-1.45, -5.85, 20.1], [1.45, -4.18, 21.42], [0.0, -6.69, 21.42], [2.89, -5.02, 22.68], [-0.0, -5.01, 22.68], [-0.0, -3.33, 23.95], [-1.45, -5.85, 23.94], [1.45, -4.18, 25.26], [-0.0, -6.69, 25.26], [0.03, -3.33, 26.61], [-1.47, -5.83, 26.6], [-0.0, -5.02, 27.58], [-2.85, -4.99, 7.55], [0.03, -1.66, 8.39], [-1.47, -4.19, 8.46], [-1.46, -0.84, 9.71], [-2.88, -3.34, 9.78], [-0.01, -1.68, 11.05], [-1.43, -4.17, 11.09], [1.45, -2.51, 12.33], [-1.44, -2.5, 12.32], [-1.45, -0.84, 13.59], [-2.9, -3.34, 13.59], [0.0, -1.67, 14.91], [-1.45, -4.18, 14.91], [-1.45, -0.84, 16.24], [-2.9, -3.34, 16.24], [1.45, -2.51, 17.51], [-1.45, -2.51, 17.51], [0.0, -1.67, 18.77], [-1.45, -4.18, 18.77], [-1.45, -0.84, 20.1], [-2.9, -3.34, 20.1], [0.0, -1.67, 21.42], [-1.45, -4.18, 21.42], [1.44, -2.5, 22.69], [-1.45, -2.5, 22.69], [2.89, -8.36, 23.98], [-2.91, -3.34, 23.96], [-0.01, -1.66, 25.3], [-1.45, -4.17, 25.26], [2.83, -8.36, 26.61], [-2.87, -3.4, 26.6], [-1.48, -2.48, 27.93], [-4.3, -2.49, 7.55], [2.93, -6.67, 8.39], [-2.92, -1.68, 8.46], [1.44, -5.86, 9.71], [0.01, -8.36, 9.78], [2.88, -6.7, 11.05], [-2.88, -1.66, 11.09], [0.0, -0.01, 12.33], [1.46, -7.52, 12.32], [1.45, -5.85, 13.59], [0.0, -8.36, 13.59], [2.9, -6.69, 14.91], [1.45, -9.2, 14.91], [1.45, -5.85, 16.24], [0.0, -8.36, 16.24], [0.0, 0.0, 17.51], [1.45, -7.52, 17.51], [2.9, -6.69, 18.77], [1.45, -9.2, 18.77], [1.45, -5.85, 20.1], [0.0, -8.36, 20.1], [2.9, -6.69, 21.42], [1.45, -9.2, 21.42], [4.34, -7.52, 22.7], [1.45, -7.53, 22.69], [1.46, -5.86, 23.95], [-0.0, -8.37, 23.96], [2.9, -6.69, 25.3], [1.43, -9.2, 25.3], [1.44, -5.87, 26.61], [0.02, -8.3, 26.59], [-1.42, -7.55, 27.93], [-1.45, -7.52, 48.47], [2.84, -6.81, 48.03], [1.35, -9.08, 48.04], [0.13, -6.66, 48.03], [-0.0, -10.02, 47.17], [1.44, -7.52, 46.63], [1.28, -5.75, 45.68], [-0.0, -8.54, 45.68], [3.06, -8.26, 45.67], [-1.45, -7.52, 44.79], [4.34, -7.52, 44.16], [-0.13, -6.7, 43.33], [1.52, -4.26, 43.33], [2.94, -6.57, 43.33], [1.44, -7.52, 42.34], [-1.45, -7.52, 41.92], [0.11, -8.33, 40.93], [2.81, -8.26, 40.93], [1.39, -5.96, 40.94], [4.34, -7.52, 40.1], [1.44, -7.52, 39.44], [3.06, -6.78, 38.59], [-0.0, -6.48, 38.59], [1.26, -9.29, 38.59], [2.89, -5.01, 37.73], [4.34, -7.52, 37.07], [1.52, -5.75, 36.24], [-1.41, -5.96, 36.24], [-0.13, -8.34, 36.24], [1.44, -7.52, 35.26], [2.89, -5.01, 34.84], [2.81, -6.78, 33.85], [1.4, -9.08, 33.85], [0.11, -6.7, 33.85], [-0.01, -10.02, 33.0], [1.45, -7.53, 32.35], [1.29, -5.73, 31.52], [-0.01, -8.55, 31.49], [3.07, -8.26, 31.5], [2.9, -5.02, 30.57], [4.33, -7.52, 29.95], [-0.09, -6.63, 29.08], [1.44, -4.27, 29.08], [2.92, -6.59, 29.15], [1.46, -7.55, 28.15], [-1.45, -2.5, 48.47], [-1.5, -4.3, 48.03], [1.35, -4.06, 48.04], [0.13, -1.64, 48.03], [-0.0, -5.01, 47.17], [-2.9, -5.01, 46.63], [-3.06, -3.24, 45.68], [-0.0, -3.52, 45.68], [-1.29, -5.75, 45.67], [-1.45, -2.5, 44.79], [-0.01, -5.01, 44.16], [-0.13, -1.68, 43.33], [-2.83, -1.76, 43.33], [-1.41, -4.06, 43.33], [1.44, -2.5, 42.34], [-1.45, -2.5, 41.92], [0.11, -3.32, 40.93], [-1.53, -5.75, 40.93], [-2.95, -3.45, 40.94], [-0.01, -5.01, 40.1], [1.44, -2.5, 39.44], [-1.28, -4.27, 38.59], [-0.0, -1.46, 38.59], [1.26, -4.28, 38.59], [-1.45, -2.5, 37.73], [-0.01, -5.01, 37.07], [-2.83, -3.24, 36.24], [-1.41, -0.94, 36.24], [-0.13, -3.32, 36.24], [1.44, -2.5, 35.26], [-1.46, -2.5, 34.84], [-1.53, -4.27, 33.85], [1.4, -4.06, 33.85], [0.11, -1.68, 33.85], [-0.01, -5.01, 33.04], [1.43, -2.49, 32.35], [-3.06, -3.23, 31.49], [-0.03, -3.53, 31.52], [-1.29, -5.77, 31.51], [-1.46, -2.49, 30.59], [-0.01, -5.01, 30.08], [-0.1, -1.69, 29.15], [-2.84, -1.75, 29.15], [-1.37, -4.13, 29.08], [1.42, -2.47, 28.15]], "largest_force_eV_per_A": 0.024}, "notes_on_the_results": {"warnings": ["Alone, the slab of LiNbO₂ has states deep in its gap, as a face that isn't fully reconstructed does. Its bare levels, the dipole and the work may therefore be far from a real surface's, and so may the line-up where the crystals hardly bond.", "The joined cell has rearranged, moving an atom of Li in LiNbO₂ by 2.9 Å, and another search could end elsewhere."]}, "run_times": ["structure search with the learned potential PET-MAD and D3 (186 atoms): 265 s on 16 vCPUs (Intel Xeon).", "r²SCAN+rVV10 potentials and edges of a bulk crystal in our DFT code, 2 runs (8 to 30 atoms): 8 s each on 16 vCPUs (AMD EPYC).", "HSE06 band edges of a bulk crystal in our DFT code (8 atoms): 5 s on 16 vCPUs (AMD EPYC).", "HSE06 band edges of a bulk crystal in our DFT code (30 atoms): 11 s on 60 vCPUs (AMD EPYC).", "r²SCAN+rVV10 relaxation of a slab in our DFT code, 2 runs (90 to 186 atoms): 135 to 451 s each on 16 vCPUs (Intel Xeon).", "r²SCAN+rVV10 single point of a slab in our DFT code, 2 runs (90 to 186 atoms): 86 to 196 s each on 16 vCPUs (Intel Xeon).", "r²SCAN+rVV10 relaxation of a slab in our DFT code (96 atoms): 362 s on 16 vCPUs (AMD EPYC).", "r²SCAN+rVV10 single point of a slab in our DFT code (96 atoms): 158 s on 16 vCPUs (AMD EPYC)."]}